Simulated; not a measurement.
{"subject": "Segregation of W to the Σ13 (510)[001] symmetric tilt boundary of Mo (bcc)", "series": ["Guests at the Σ13 (510)[001] symmetric tilt boundary of Mo (bcc), in which the guest changes", "W at the grain boundaries of Mo (bcc), in which the boundary changes", "W at the Σ13 (510)[001] symmetric tilt boundary of bcc metals, in which the host changes"], "method": "Plane-wave PAW r²SCAN, at a cutoff of 450 eV, with no spin–orbit coupling, zero-point energy or entropy. The periodic cell has 126 sites and one guest for every 0.76 nm² of the boundary, 9.3 Å from its images. Its size is fixed, and its second boundary, whose atoms are held, is 13.2 Å away. The learned potential PET-MAD proposed forms at the boundary from 22 starts. r²SCAN relaxed 7 of those forms, mostly the likeliest to be lowest. The perfect crystal, in a cell of 128 sites, was searched likewise. The starts had the guest both on sites and in holes, and an atom that it replaces goes to the perfect crystal. A guest beside a vacancy wasn't tried, and a large one may lie lower there. Relaxations ran to 0.015 eV/Å, looser than the program's default, on 6 k-points with a Gaussian smearing of 0.25 eV. Each energy is a single point on 30 k-points, at a smearing of 0.15 eV, with a search for lower electronic states, extrapolated to no smearing. In those the program solves a few k-points and interpolates to the rest, which isn't its default, and the search's trials take a coarser mesh. The other cells' meshes are about as dense. The other methods are such single points on r²SCAN's lowest structures, scaled to their own volume of Mo: PBEsol (330 eV, lengths × 0.9932) and RPBE (330 eV, lengths × 1.008). Neighbours are an element's atoms up to 1.25 times as far as its nearest. A segregation energy is a form's energy less that of the guest's lowest form in the perfect crystal, so a negative one means that the boundary binds it. Whether the guest would dissolve or precipitate isn't tested.", "known_errors": "In our tests on 14 cases in metals, twice the area moved the lowest segregation energy by 0.04 eV on average (6% of the mean size, and at most 0.20 eV), and the change in the work of separation by 0.05 eV on average (5% of the mean size, and at most 0.39 eV). Harder searches on other potentials found a form over 0.05 eV lower, in the bulk or at the boundary, in none of 40 random cases, and on the faces in 1 of 40.", "lab_check": "This sort missed its lab check, of segregation energies in metals. Differences between guests' enthalpies in one metal were off by 0.43 eV, or 139% of their measured size. The median of three of our higher-energy boundaries stood for a polycrystal. Ours is the lowest site's energy at 0 K, while a measurement is made hot, and averages over many sites.", "clean_boundary": {"method": "r²SCAN", "crystal": "bcc", "sigma": 13, "disorientation_deg": 22.62, "energy_J_m2": 1.951, "excess_volume_A": 0.21, "work_of_separation_J_m2": 4.9, "roomiest_hole_radius_A": 2.31, "roomiest_hole_radius_in_the_bulk_A": 1.76, "repeat_in_coincidence_cells": 1, "found_by": "A search of 3,068 trials on interatomic potentials, ranked by the learned PET-MAD, varied the grains' slide, the boundary's number of atoms and its repeat, at the crystal's composition. r²SCAN relaxed the lowest candidates, and this is the lowest of those that ended soundly, or the simplest that ties with it."}, "in_the_perfect_crystal": [{"form": "in place of Mo", "r²SCAN": {"site_without_the_guest": {"neighbours": "14 Mo at a mean 2.91 Å", "Voronoi_volume_A3": 15.6}, "guest_to_neighbours_A": {"Mo": [2.73, 2.73, 2.73, 2.73, 2.73, 2.73, 2.73, 2.73, 3.15, 3.15, 3.15, 3.15, 3.15, 3.15]}, "guest_Voronoi_volume_A3": 15.7, "largest_move_of_the_host_A": 0.0, "guest_Bader_charge_e": -0.18}}], "at_the_boundary": [{"form": "in place of Mo, 1.6 Å from the plane", "such_places_per_nm2": 7.9, "r²SCAN": {"site_without_the_guest": {"neighbours": "14 Mo at a mean 2.93 Å", "Voronoi_volume_A3": 16.0}, "guest_to_neighbours_A": {"Mo": [2.64, 2.64, 2.71, 2.71, 2.81, 2.82, 2.86, 2.86, 3.03, 3.15, 3.15, 3.2, 3.21, 3.22]}, "guest_Voronoi_volume_A3": 16.0, "largest_move_of_the_host_A": 0.02, "guest_Bader_charge_e": -0.16, "segregation_energy_eV": 0.03}}, {"form": "in place of Mo, 3.5 Å from the plane", "such_places_per_nm2": 7.9, "r²SCAN": {"site_without_the_guest": {"neighbours": "13 Mo at a mean 2.89 Å", "Voronoi_volume_A3": 15.7}, "guest_to_neighbours_A": {"Mo": [2.69, 2.7, 2.71, 2.71, 2.74, 2.74, 2.75, 2.75, 3.12, 3.14, 3.15, 3.15, 3.2]}, "guest_Voronoi_volume_A3": 15.7, "largest_move_of_the_host_A": 0.02, "guest_Bader_charge_e": -0.18, "segregation_energy_eV": 0.04}}, {"form": "in place of Mo, 3.0 Å from the plane", "such_places_per_nm2": 7.9, "r²SCAN": {"site_without_the_guest": {"neighbours": "14 Mo at a mean 2.90 Å", "Voronoi_volume_A3": 15.4}, "guest_to_neighbours_A": {"Mo": [2.67, 2.68, 2.68, 2.68, 2.74, 2.74, 2.8, 2.81, 3.02, 3.08, 3.12, 3.15, 3.15, 3.26]}, "guest_Voronoi_volume_A3": 15.5, "largest_move_of_the_host_A": 0.02, "guest_Bader_charge_e": -0.16, "segregation_energy_eV": 0.04}}, {"form": "in place of Mo, on the plane (the tightest site)", "such_places_per_nm2": 3.95, "r²SCAN": {"site_without_the_guest": {"neighbours": "13 Mo at a mean 2.84 Å", "Voronoi_volume_A3": 15.0}, "guest_to_neighbours_A": {"Mo": [2.63, 2.64, 2.64, 2.64, 2.73, 2.73, 2.74, 2.74, 3.02, 3.02, 3.15, 3.15, 3.15]}, "guest_Voronoi_volume_A3": 15.1, "largest_move_of_the_host_A": 0.01, "guest_Bader_charge_e": -0.18, "segregation_energy_eV": 0.05}}, {"form": "in place of Mo, 2.2 Å from the plane", "such_places_per_nm2": 7.9, "r²SCAN": {"site_without_the_guest": {"neighbours": "12 Mo at a mean 2.89 Å", "Voronoi_volume_A3": 16.5}, "guest_to_neighbours_A": {"Mo": [2.62, 2.62, 2.69, 2.69, 2.83, 2.83, 2.92, 2.92, 3.03, 3.15, 3.15, 3.18, 3.27]}, "guest_Voronoi_volume_A3": 16.4, "largest_move_of_the_host_A": 0.04, "guest_Bader_charge_e": -0.22, "segregation_energy_eV": 0.07}}, {"form": "in place of Mo, on the plane (the roomiest site)", "such_places_per_nm2": 3.95, "r²SCAN": {"site_without_the_guest": {"neighbours": "15 Mo at a mean 3.09 Å", "Voronoi_volume_A3": 18.9}, "guest_to_neighbours_A": {"Mo": [2.87, 2.87, 2.87, 2.88, 2.94, 2.94, 2.95, 2.95, 3.15, 3.15, 3.15, 3.29, 3.29, 3.5, 3.5]}, "guest_Voronoi_volume_A3": 18.8, "largest_move_of_the_host_A": 0.02, "guest_Bader_charge_e": -0.11, "segregation_energy_eV": 0.09}}], "lowest_form": {"segregation_energy_eV": {"r²SCAN": 0.03, "PBEsol": 0.03, "RPBE": 0.03}, "agreement": "In r²SCAN, PBEsol and RPBE the value is within 0.05 eV of zero."}, "cohesion": {"method": "The cell is parted at the weakest cut that was found for the clean boundary (others may be as weak) by 13 Å of vacuum, with a dipole correction, and relaxed. The change in the work of separation is the guest's energy on the faces less that in its lowest form at the boundary (Rice and Wang's measure), so a positive one strengthens it and a negative one embrittles it. This is ideal brittle parting, with no plasticity, and it matters only as far as the guest gathers there. r²SCAN relaxed 3 of the potential's forms on the faces.", "lab_check": "This sort passed its lab check, of the sign of a guest's effect on cohesion in metals. Most of those measurements are loose, and the size of the change is unchecked.", "with_the_guest_in_its_lowest_form_on_or_just_under_either_face": {"form": "in place of Mo, 1.6 Å beneath the outermost plane of a face", "r²SCAN": {"site_without_the_guest": {"neighbours": "13 Mo at a mean 2.87 Å", "Voronoi_volume_A3": 15.6}, "guest_to_neighbours_A": {"Mo": [2.63, 2.63, 2.64, 2.64, 2.77, 2.77, 2.77, 2.77, 3.1, 3.12, 3.15, 3.15, 3.17]}, "guest_Voronoi_volume_A3": 15.7, "largest_move_of_the_host_A": 0.03, "guest_Bader_charge_e": -0.01, "change_in_work_function_eV": 0.0, "segregation_energy_eV": 0.0}, "change_in_work_of_separation_eV_per_guest": {"r²SCAN": -0.03, "PBEsol": -0.03, "RPBE": -0.03}, "at_this_coverage": {"r²SCAN": {"J_m2": -0.01, "percent_of_the_clean_work": -0.1}}, "agreement": "In r²SCAN, PBEsol and RPBE the value is within 0.05 eV of zero."}, "with_the_guest_left_where_that_cut_finds_it": "the same form"}, "structure": {"about": "The lowest form at the boundary, relaxed in r²SCAN, in Å, from the guest outwards. The boundary is normal to z.", "cell": [[4.726, 8.033, 0.0], [-4.726, 8.033, 0.0], [0.0, 0.0, 26.383]], "atoms": "W 0.00 0.00 0.00; Mo -1.57 -1.38 1.61; Mo 1.58 -1.38 1.61; Mo 1.57 1.20 -1.85; Mo -1.58 1.20 -1.85; Mo 1.57 -1.89 -1.37; Mo -1.58 -1.89 -1.37; Mo -1.57 1.77 1.59; Mo 1.58 1.78 1.59; Mo -0.01 2.97 -0.59; Mo -3.15 -0.01 0.00; Mo 3.15 -0.01 0.00; Mo 0.00 -0.65 -3.13; Mo 0.01 -0.01 3.21; Mo -0.01 -3.20 0.34; Mo 0.01 -3.22 2.87; Mo 0.00 2.42 -3.73; Mo 3.15 -0.65 -3.14; Mo -3.14 -0.01 3.21; Mo -3.15 -0.65 -3.14; Mo 3.16 -0.01 3.21; Mo 0.00 -3.77 -2.57; Mo 0.01 2.97 3.80; Mo 1.56 4.83 0.34; Mo -1.59 4.83 0.34; Mo -1.57 -1.90 4.58; Mo 1.58 -1.90 4.58; Mo 1.57 4.26 -2.57; Mo -1.58 4.26 -2.57; Mo 1.57 0.57 -4.99; Mo -1.58 0.57 -4.99; Mo 1.57 -2.51 -4.39; Mo -1.58 -2.51 -4.38; Mo 1.57 -5.06 -0.59; Mo -1.58 -5.06 -0.59; Mo -1.57 1.19 5.06; Mo 1.58 1.19 5.06; Mo 3.15 2.42 -3.73; Mo -3.15 2.42 -3.73; Mo -1.56 4.82 2.87; Mo 1.59 4.82 2.87; Mo 0.00 6.14 -1.37; Mo 0.01 -0.66 6.35; Mo 0.00 -1.28 -6.26; Mo 0.00 -6.25 1.60; Mo -1.57 -5.07 3.80; Mo 1.59 -5.07 3.80; Mo 0.00 6.67 1.61; Mo 1.57 3.66 -5.60; Mo -1.58 3.66 -5.60; Mo 0.01 -3.78 5.78; Mo 0.00 5.52 -4.39; Mo 0.00 1.80 -6.85; Mo 0.00 -6.84 -1.85; Mo 0.00 -4.38 -5.60; Mo -3.14 -0.66 6.35; Mo 3.16 -0.66 6.35; Mo 3.15 -1.28 -6.26; Mo -3.15 -1.28 -6.26; Mo -1.57 4.25 5.78; Mo 0.01 2.42 6.94; Mo 1.58 4.25 5.78; Mo 0.01 6.14 4.58; Mo 3.15 1.80 -6.85; Mo -3.15 1.80 -6.85; Mo -3.14 2.42 6.94; Mo 3.16 2.42 6.94; Mo -1.57 -2.52 7.59; Mo 1.58 -2.52 7.59; Mo 1.57 -3.11 -7.42; Mo -1.58 -3.11 -7.42; Mo -1.58 -0.05 -8.13; Mo 1.58 -0.05 -8.13; Mo -1.57 0.57 8.20; Mo 1.58 0.57 8.20; Mo 0.01 -6.84 5.06; Mo 0.00 4.92 -7.42; Mo 0.00 -7.46 -4.99; Mo -1.58 3.03 -8.61; Mo 1.58 3.03 -8.61; Mo 0.01 5.52 7.59; Mo 0.01 -1.28 9.47; Mo 0.00 -1.83 -9.39; Mo -1.57 3.65 8.81; Mo 1.58 3.65 8.81; Mo 0.01 -4.38 8.81; Mo 0.00 -5.00 -8.61; Mo 0.00 1.15 -9.98; Mo -3.15 -1.28 9.47; Mo 3.16 -1.28 9.47; Mo 3.15 -1.83 -9.39; Mo -3.15 -1.83 -9.39; Mo 0.00 1.79 10.06; Mo -3.15 1.15 -9.98; Mo 3.15 1.15 -9.98; Mo -3.15 1.79 10.06; Mo 3.16 1.79 10.06; Mo -1.58 -3.68 -10.32; Mo 1.58 -3.68 -10.32; Mo 0.01 -7.47 8.20; Mo -1.57 -3.12 10.63; Mo 1.58 -3.12 10.63; Mo 0.00 4.35 -10.32; Mo 0.00 7.98 -8.13; Mo -1.57 -0.05 11.34; Mo 1.58 -0.05 11.34; Mo 0.00 4.92 10.63; Mo -1.58 -0.64 -11.59; Mo 1.58 -0.64 -11.59; Mo -1.58 2.51 -11.59; Mo 1.58 2.51 -11.59; Mo -1.57 3.03 11.82; Mo 1.58 3.03 11.82; Mo 0.00 -1.83 12.60; Mo 0.00 -5.00 11.82; Mo 0.00 -5.52 -11.59; Mo -3.15 -1.83 12.60; Mo 3.15 -1.83 12.60; Mo 0.00 1.15 13.19; Mo -1.58 -3.68 -12.86; Mo 1.58 -3.68 -12.86; Mo 0.00 4.35 -12.86; Mo -3.15 1.15 13.19; Mo 3.15 1.15 13.19; Mo 0.00 7.39 -11.59; Mo 0.00 7.98 11.34"}, "run_times": ["relaxations with the learned potential PET-MAD, which propose the guest's sites, 3 runs (126 to 128 atoms): 62 to 237 s each on 16 vCPUs (AMD EPYC).", "r²SCAN relaxation, 13 runs (126 to 129 atoms): 177 to 805 s each on 8 vCPUs (AMD EPYC, Intel Xeon).", "r²SCAN single point, with a search for lower electronic states, in the DFT code, 7 runs (126 to 128 atoms): 340 to 767 s each on 16 vCPUs (AMD EPYC).", "r²SCAN single point, with a search for lower electronic states, in the DFT code, 5 runs (126 to 128 atoms): 34 to 70 s each on one H200.", "PBEsol stresses of the perfect crystal, for its lattice, in the DFT code (1 atoms): 5 s on 16 vCPUs (AMD EPYC).", "PBEsol single point, with a search for lower electronic states, in the DFT code, 5 runs (126 to 128 atoms): 20 to 34 s each on one H200.", "RPBE stresses of the perfect crystal, for its lattice, in the DFT code (1 atoms): 4 s on 16 vCPUs (AMD EPYC).", "RPBE single point, with a search for lower electronic states, in the DFT code, 4 runs (126 to 128 atoms): 20 to 28 s each on one H200.", "RPBE single point, with a search for lower electronic states, in the DFT code (128 atoms): 17 s on one H100.", "PBEsol single point, with a search for lower electronic states, in the DFT code (126 atoms): 283 s on 16 vCPUs (AMD EPYC).", "RPBE single point, with a search for lower electronic states, in the DFT code (126 atoms): 369 s on 16 vCPUs (Intel Xeon).", "r²SCAN relaxation, 5 runs (126 atoms): 14 to 16 s each on one H200."]}